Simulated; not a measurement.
{"formula": "YNi4Rh", "space_group": "Cmmm", "property": "magnetic ground state among collinear orders", "method": {"name": "r²SCAN", "program": "dft", "known_error": "On metals of V to Ni other than oxides and halides in our tests, it told rightly whether a magnet has a net moment or is an antiferromagnet in 82 of 96, made strong magnets' net moments 14% too large on average, and gave moments to 13 of 22 that have no magnetic order. Its competing phases and elements may have used any of our builds. Put on one zero, their energies agreed within 0.13 meV per atom in nine of ten, but about one magnetic run in fifty ended in another state."}, "notes": ["The moments are spins alone, and a site's is that within a sphere whose radius is about 0.4 of its atom's shortest bond.", "A label such as Ni1 counts that element's sites, in the structure's order.", "Moments that are too large can reverse the polarisation's sign, as they do in iron.", "In our tests r²SCAN made most magnetic metals' net moments too large, a few by over half. A weak moment can be several times too large, and even a large one may not be real."], "caution": "Some of these results are doubtful; see the notes after them.", "structure": {"cell": {"a": 4.794, "b": 8.817, "c": 3.96}, "sites": [["Y", "2a", 0, 0, 0], ["Ni", "4f", 0.25, 0.25, 0.5], ["Ni", "4i", 0, 0.3212, 0], ["Rh", "2c", 0.5, 0, 0.5]], "relaxed_in": "r²SCAN", "starting_structure": "a guess, made by putting other elements into another crystal's structure, and relaxing or resizing it with learned potentials"}, "values": {"magnetic_order": "ferromagnetic", "kind_of_order_is_decided_in_this_method": true, "net_moment_μB_per_formula_unit": 2.14, "magnetisation_T": 0.3, "site_moments_μB": {"Y": -0.07, "Ni1": 0.6, "Ni2": 0.49, "Rh": 0.34}, "spin_polarisation_at_fermi_level_percent": -36, "list_of_orders": [{"order": "parallel spins", "energy_meV_per_magnetic_atom": 0}, {"order": "spins opposed in all of the Ni2–Ni2 pairs at 3.15 Å and none of the Ni1–Ni1 pairs at 3.96 Å (0.4 μB on Ni and no moment on Rh)", "energy_meV_per_magnetic_atom": 7.3}, {"order": "no moments", "energy_meV_per_magnetic_atom": 13.1}]}, "ground_state": {"method": "r²SCAN", "program": "dft", "energy_above_hull_meV_per_atom": 10}, "notes_on_the_results": {"notes": ["By their coarse meshes of k-points, the list's energies can be several meV off.", "The polarisation is averaged over about 0.1 eV, and is negative since it favours the minority spin.", "This is the lowest state found from 19 collinear starts. The list's distances and energies, per Ni or Rh atom, are from rougher runs with fewer k-points, on the structure relaxed from parallel spins. With the two compared states relaxed and with the full k-points, the best other state lies 6.3 meV per Ni or Rh atom higher. The list leaves out further states, from +14.0 up."]}}